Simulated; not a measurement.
{"film": "amorphous Ga₂O₃", "defect": "an added N₂ molecule", "series": "N₂ molecules in amorphous Ga₂O₃, from site to site", "method": "Plane-wave PAW DFT in our DFT code, at the one k-point (¼, ¼, ¼) and at the film's own fixed lattice. r²SCAN found the structures, with the middle of a smooth cutoff at 330 eV in the searches and then at 540 eV. HSE06, DD-PBE0 and HISS are single points at those structures, at 510 eV. DD-PBE0 has 1/ε∞ = 0.307 of exact exchange, by the film's calculated ε∞, and HISS is a double range-separated hybrid. An even number of electrons was relaxed without spin, and then tested for a lower magnetic state in r²SCAN, but not in the hybrids. \"HSE06, relaxed\" is no single point, but has each structure converged again in HSE06. At each charge DFT relaxed starting structures about the site. Where a first round of those gave a form of the wanted sort, with an even number of electrons, a learned potential proposed more. The lowest form of that sort was taken, which needn't be the lowest in the cell. Where hops were searched, it then settled, step by step, into any lower minimum that it reaches with its charge kept, either over less than 0.2 eV or, if that minimum is no hop away, by a way no higher than its lowest hop. The film wasn't annealed about it. Only whole, neutral N₂ was searched. The first starts lay within about 3.5 Å of the chosen O, and were followed wherever they relaxed to. No dispersion correction was added, which would lower a molecule's energy in the film. Its turning and rattling are treated as harmonic vibrations, which is crude in a wide void. A formation energy counts from the free molecule at rest. The edges are from a 2×2×2 mesh through Γ. Electrons that spread over more than a quarter of the atoms are the band's, and give no value. Atoms' charges and spins, lengths and harmonic wavenumbers are r²SCAN's, the last with all but the defect's own atoms held. A free energy adds the ideal gases, those atoms' modes and an O₂'s spin states, less the chosen O's three modes for each O of the film that those atoms include or replace, and no other change in the film's vibrations or edges. To see whether the glass itself had relaxed, each of r²SCAN's forms was undone and relaxed, which can miss a gain. A form one hop away wasn't, and may include one. It's the end of a hop that was recorded, and others may end lower. In, Ga and Zn count as bonded to O, F or N within 2.65, 2.35 and 2.5 Å, and to Cl within 0.35 more. Two anions are bonded within 2.1 Å, or 2.3 with Cl. A metal's count of O leaves out an added O₂. Its bond to O is broken or made if it passes that length by 0.15 Å on both sides. Coordinates are in Å from the middle of the defect's anions, or from the O that has most of a lone hole, as are a form's distances to the chosen site and to other forms. The film's change leaves out any atom that is added or taken out, with its bonds.", "film's_making": "The film is modelled by 8 cubic, periodic and stoichiometric cells of 180 atoms, with no surface and no hydrogen of their own. A learned potential cooled each from a melt, at 10 K/ps from 1,900 to 700 K, at no pressure. r²SCAN relaxed the cells to zero pressure, though a cube keeps a shear stress of about 1 GPa, and aged them: it put a vacancy (neutral, and +2) or a proton at each O, or a hydride beside each metal atom, relaxed, undid that and relaxed again, and kept any form that was over 0.04 eV lower with no O–O or metal–metal bond. A wider search can still find lower ones. A sputtered or ALD film isn't made so, and its structure may differ.", "known_errors": "At 30 sites of ten such defects in three compositions, r²SCAN's search was repeated with up to twice the starts and other random shakes. Of their 55 forms, 51 kept their energy within 0.05 eV. The other four differed by 0.3 to 0.5 eV (20 to 35% of r²SCAN's mean gap), two each way, so a search can miss a lower form. In cells four times as large, relaxed again in r²SCAN at the lower cutoff and with no new search, 55 formation energies moved by 0.13 eV, and 39 levels by 0.12 (root mean squares; both about 9% of that gap). Those of charged added O, of two holes and of two trapped electrons moved by up to 0.5. At the same structures, 16 r²SCAN levels differed in VASP by 0.04 eV, and 47 formation energies by 0.08 (root mean squares; 3 and 6% of that gap).", "lab_check": "No energy or level of this defect in an amorphous film was compared with a measurement, so those and their trends with composition are unchecked.", "cell": {"atoms": "Ga72 O108", "side_Å": 12.91, "film's_density_g/cm³": 5.26}, "site": "cell 6, site 110, an O that was chosen beside its cell's widest void", "cell's_gap_eV": {"r²SCAN": 2.29, "HSE06": 3.44, "DD-PBE0": 4.73, "HISS": 4.48, "HSE06, relaxed": 3.45}, "charges": [{"charge": "0", "starting_structures": "27", "it_is": "an N₂ molecule", "bonds": ["N–N at 1.093 Å"], "its_anions": [{"atom": "N", "its_metals_(and_how_many_O_each_has)": "none", "Bader_charge_e": -0.04}, {"atom": "N", "its_metals_(and_how_many_O_each_has)": "none", "Bader_charge_e": -0.01}], "from_the_chosen_site_Å": 2.6, "film's_change": {"furthest_move": "O by 0.21 Å"}, "atoms_within_3.5_Å_xyz": "N -0.38 -0.39 -0.06; N 0.38 0.39 0.06; O -0.98 2.61 0.20; O 2.70 -0.41 -0.91; O 0.32 -0.66 2.80; O 0.39 -1.33 -2.71; Ga -1.43 1.90 1.90; O -2.20 0.21 2.09; O 0.71 -2.96 -0.28; Ga -0.56 -2.64 -1.61; O -2.00 -1.57 -2.11; Ga 3.05 1.34 -0.39; Ga -1.00 -0.20 -3.28", "its_own_atoms'_wavenumbers_cm⁻¹": [2402, 273, 206, 162, 108, 100], "formation_energy_eV": {"r²SCAN": 0.48, "HSE06": 0.81, "DD-PBE0": 0.76, "HISS": 0.68, "HSE06, relaxed": 0.83}, "to_add_for_a_free_energy_eV": {"against": "1 bar of N₂", "100 °C": 0.58}}], "note_on_the_runs": "A run of rough relaxations has up to four, with the time of all and the steps of the longest.", "run_times": ["rough r²SCAN relaxations of a search, in our DFT code, 8 runs (180 to 182 atoms): 102 to 1,280 s each on 4 vCPUs (AMD EPYC, Intel Xeon).", "relaxations with a learned potential, and not DFT (182 atoms): 8 s on one shared H100.", "r²SCAN relaxation and single point, in our DFT code, 2 runs (180 to 182 atoms): 245 to 689 s each on 8 vCPUs (AMD EPYC, Intel Xeon).", "single points in HSE06, DD-PBE0, HISS, with the search for lower states, in our DFT code (182 atoms): 41 s on one H100.", "HSE06 relaxation and single point, in our DFT code (182 atoms): 29 s on one H100.", "r²SCAN force constants by finite differences, in our DFT code, 2 runs (180 to 182 atoms): 418 to 796 s each on 8 vCPUs (Intel Xeon).", "the molecule N₂ in each method, with its modes, in our DFT code (2 atoms): 323 s on 8 vCPUs (Intel Xeon).", "rough r²SCAN relaxations of a search, in our DFT code (180 atoms): 62 s on 8 vCPUs (AMD EPYC).", "single points in HSE06, DD-PBE0, HISS, with the search for lower states, in our DFT code (180 atoms): 54 s on one H200.", "HSE06 relaxation and single point, in our DFT code (180 atoms): 27 s on one H200.", "single points in r²SCAN, HSE06, DD-PBE0, HISS, with the search for lower states, in our DFT code (180 atoms): 147 s on one H200.", "single points in HSE06, with the search for lower states, in our DFT code (180 atoms): 38 s on one H200."]}